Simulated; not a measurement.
{"material": "F-43m ScAuSn(110) on Ibam Ba₂ZnAs₂(010)", "family": "junctions of semiconductors and insulators", "design": {"substrate": "Ba2ZnAs2", "film": "ScAuSn", "fit": 1}, "method": "One abrupt interface between two stoichiometric slabs in vacuum, at 0 K, with the film strained to the substrate. Indices are on the axes of each space group's standard setting. Each crystal was relaxed beforehand in r²SCAN+rVV10 in VASP. The learned potential PET-MAD ranked its faces and endings, and with D3 chose the arrangement, and but for magnetic metals and some other magnets set the film's thinning and inner displacements and each slab's far face, which DFT holds as they are. r²SCAN+rVV10 in our DFT code (PAW, 480 eV, dipole correction) relaxed up to 6 Å on each side of the interface, and the same atoms of each slab alone, for up to three pairs of endings. The values are those of the pair with the highest work of separation less the cost of its two cuts, which is the potential's less what the bare slabs gain in DFT. Band edges are those of the unstrained bulk crystals in HSE06, plus any spin–orbit shift from r²SCAN in VASP, lined up by the atoms' potentials in each slab's middle, and followed to the interface along any field there.", "check_against_measurements": {"summary": "The valence offsets were compared with published measurements on 103 pairs, whatever face was measured, and the conduction offsets on 40, many of them derived from measured gaps. They were 0.91 and 0.93 eV off (root mean square). Half of the valence offsets were within 0.38 eV, but 19 missed by over 1 eV, and the worst by 3.9 eV. Sorted afterwards, those with a face that is said to be made neutral by a partly filled plane, or with a warning of a field, did no better than predicting no change, and those with a gap of over 6 eV were about 1.2 eV off. The work and the dipole are unchecked. About a fifth of the library was added after this comparison: most of its magnets, ordered alloys and semimetals, every crystal of over 24 atoms, and those with Pr, Nd or a noble gas.", "properties": {"valence offset": {"bar": "missed, with a mean error in a change of 0.92 eV, against a bar of 0.35 and 1.76 for predicting no change", "least_change_taken_as_resolved": "0.95 eV"}, "conduction offset": {"bar": "missed, with a mean error in a change of 0.70 eV, against a bar of 0.35 and 1.42 for predicting no change", "least_change_taken_as_resolved": "0.95 eV"}}}, "known_limit": "Our DFT code often warns that a k-mesh, which is shifted off Γ, lacks the crystal's symmetry. For 107 bulk crystals with that warning, the HSE06 gaps were within 0.1 eV of VASP's. Its effect on the slabs is untested.", "warnings": ["Nothing tests how far the two crystals would react in time, or whether this interface could be grown. Other faces, endings or oxygen contents can give very different values."], "caution": "Some of these results are doubtful; see the notes after them.", "substrate": {"formula": "Ba2ZnAs2", "space_group": "Ibam", "lattice_lengths_A": [6.881, 13.437, 6.543], "face": "(010)", "cells_in_the_ending": 1, "outer_planes_before_relaxing": "Ba₂, As₂ at 0.4 Å, Zn₂ at 1.9 Å", "on_the_relaxed_bare_face": "each element's outermost atom lies at a depth of 0.0 Å for Ba, 0.4 Å for As and 1.9 Å for Zn", "hse06_gap_eV": 1.12, "r2scan_rvv10_gap_without_spin_orbit_coupling_eV": 0.87, "spin_orbit_coupling_included": true, "bare_ionisation_energy_eV": 2.94, "bare_electron_affinity_eV": 1.82}, "film": {"formula": "ScAuSn", "space_group": "F-43m", "lattice_lengths_A": [6.45, 6.45, 6.45], "face": "(110)", "cells_in_the_ending": 1, "outer_planes_before_relaxing": "ScAuSn, ScAuSn at 2.3 Å", "on_the_relaxed_bare_face": "each element's outermost atom lies at a depth of 0.0 Å for Sn, 0.3 Å for Sc and 0.3 Å for Au", "note": "The lattice lengths are the unstrained crystal's, and the bare levels the strained film's.", "hse06_gap_eV": 0.16, "r2scan_rvv10_gap_without_spin_orbit_coupling_eV": 0.22, "spin_orbit_coupling_included": true, "bare_ionisation_energy_eV": 4.16, "bare_electron_affinity_eV": 4.01}, "fit": "3 cells of ScAuSn(110) on 2 of Ba₂ZnAs₂(010), with [001] along [001], in 90.0 Å² and 170 atoms; the film is strained by +1.4% and +0.6% in the plane and −0.7% along its normal", "values": {"valence_offset_eV": 1.09, "conduction_offset_eV": 0.13, "work_of_separation_J_per_m2": 0.74, "shortest_distance_across_A": 2.7, "interface_dipole_eV": 2.31, "alignment": "between types I and II, as the two conduction edges are nearly level"}, "standard_errors": {}, "definitions": {"valence_offset_eV": "The film's valence edge less the substrate's.", "conduction_offset_eV": "The film's conduction edge less the substrate's.", "work_of_separation_J_per_m2": "The energy to part the interface into two relaxed slabs, with the film still strained.", "shortest_distance_across_A": "The shortest distance between an atom of the substrate and one of the film.", "interface_dipole_eV": "How far joining raises the film's levels against the substrate's, from where a common vacuum level puts them."}, "search": ["the learned potential PET-MAD, with D3's dispersion, relaxed 32 placings, and has a work of separation of 0.87 J/m² for this one", "Ba₂ZnAs₂ ends, before relaxing and in one cell of its face, in Ba₂, As₂ at 0.4 Å, Zn₂ at 1.9 Å", "ScAuSn ends, before relaxing and in one cell of its face, in ScAuSn, ScAuSn at 2.3 Å"], "other_endings": [], "bonding": "shortest distance across 2.70 Å (Sn–As, the film's atom first); contacts within 1.17 times their covalent radii and 0.7 Å of both atoms' shortest: Sn–As 1.1 per nm² at 2.70 Å, Sc–As 1.1 per nm² at 2.71 Å, Au–Ba 4.4 per nm² at 3.19–3.95 Å, Sn–Ba 2.2 per nm² at 3.41 Å, Sc–Ba 2.2 per nm² at 3.85–4.00 Å", "structure": {"cell_A": [[6.543, 0.0, 0.0], [0.0, 13.761, 0.0], [0.0, 0.0, 60.48]], "symbols": "Ba Ba As As Zn Zn As As Ba Ba Ba Ba As As Zn Zn As As Ba Ba Ba Ba As As Zn Zn As As Ba Ba Ba Ba As As Zn Zn As As Ba Ba Ba Ba As As Zn Zn As As Ba Ba Ba Ba As As Zn Zn As As Ba Ba Ba Ba As As Zn Zn As As Ba Ba Ba Ba As As Zn Zn As As Ba Ba Sc Au Sn Sc Au Sn Sc Au Sn Sc Au Sn Sc Au Sn Sc Au Sn Sc Au Sn Sc Au Sn Sc Au Sn Sc Au Sn Sc Au Sn Sc Au Sn Sc Au Sn Sc Au Sn Sc Au Sn Sc Au Sn Sc Au Sn Sc Au Sn Sc Au Sn Sc Au Sn Sc Au Sn Sc Au Sn Sc Au Sn Sc Au Sn Sc Au Sn Sc Au Sn Sc Au Sn Sc Au Sn Sc Au Sn Sc Au Sn", "substrate_atoms": 80, "positions_from_the_learned_potential_A": [[6.54, 5.43, 6.52], [3.27, 1.46, 6.52], [3.27, 4.83, 6.97], [6.54, 2.06, 6.97], [1.64, 3.45, 8.42], [4.91, 3.45, 8.42], [3.27, 2.05, 9.8], [6.54, 4.84, 9.8], [6.54, 1.34, 10.26], [3.27, 5.55, 10.26], [3.27, 2.1, 13.2], [0.0, 4.78, 13.2], [6.54, 1.39, 13.63], [3.27, 5.5, 13.63], [4.91, 6.88, 15.07], [1.64, 6.88, 15.07], [0.0, 5.5, 16.52], [3.27, 1.39, 16.52], [3.27, 4.78, 16.94], [6.54, 2.1, 16.94], [0.0, 5.54, 19.92], [3.27, 1.34, 19.92], [3.27, 4.83, 20.35], [6.54, 2.06, 20.35], [1.64, 3.44, 21.79], [4.91, 3.44, 21.79], [3.27, 2.06, 23.24], [0.0, 4.83, 23.24], [6.54, 1.34, 23.66], [3.27, 5.54, 23.66], [3.27, 1.94, 26.67], [0.06, 4.66, 26.5], [6.52, 1.45, 27.26], [3.35, 5.22, 27.0], [4.98, 13.76, 28.73], [1.61, 13.73, 28.7], [0.49, 5.16, 31.28], [3.21, 1.23, 30.26], [3.58, 4.69, 30.29], [0.0, 1.99, 30.72], [6.54, 12.31, 6.52], [3.27, 8.34, 6.52], [3.27, 11.71, 6.97], [6.54, 8.94, 6.97], [1.64, 10.33, 8.42], [4.91, 10.33, 8.42], [3.27, 8.93, 9.8], [6.54, 11.72, 9.8], [6.54, 8.22, 10.26], [3.27, 12.43, 10.26], [3.27, 8.98, 13.2], [0.0, 11.66, 13.2], [6.54, 8.27, 13.63], [3.27, 12.38, 13.63], [4.91, 13.76, 15.07], [1.64, 13.76, 15.07], [0.0, 12.38, 16.52], [3.27, 8.27, 16.52], [3.27, 11.66, 16.94], [6.54, 8.98, 16.94], [0.0, 12.42, 19.92], [3.27, 8.22, 19.92], [3.27, 11.71, 20.35], [6.54, 8.94, 20.35], [1.64, 10.32, 21.79], [4.91, 10.32, 21.79], [3.27, 8.94, 23.24], [0.0, 11.71, 23.24], [6.54, 8.22, 23.66], [3.27, 12.42, 23.66], [3.27, 9.34, 26.45], [0.02, 11.79, 26.68], [0.09, 8.14, 26.99], [3.31, 12.46, 27.11], [4.72, 7.0, 28.01], [1.95, 6.93, 28.09], [0.08, 12.23, 29.93], [3.34, 8.07, 29.75], [3.46, 11.47, 30.35], [0.06, 8.39, 30.41], [5.39, 7.1, 53.64], [0.53, 4.81, 53.68], [2.15, 7.1, 53.96], [2.08, 4.81, 51.49], [3.66, 7.1, 51.47], [5.3, 4.81, 51.48], [5.34, 7.1, 49.22], [0.43, 4.81, 49.22], [2.06, 7.1, 49.22], [2.07, 9.39, 46.95], [3.7, 7.1, 46.95], [5.33, 4.81, 46.95], [5.34, 7.1, 44.69], [0.43, 9.39, 44.69], [2.06, 7.1, 44.69], [2.07, 4.81, 42.42], [3.7, 7.1, 42.42], [5.33, 9.39, 42.42], [5.34, 7.1, 40.16], [0.43, 4.81, 40.16], [2.06, 7.1, 40.16], [2.07, 4.81, 37.89], [3.7, 7.1, 37.89], [5.33, 4.81, 37.89], [5.32, 7.13, 35.6], [0.39, 4.79, 35.64], [2.04, 7.09, 35.63], [2.07, 4.87, 33.46], [3.78, 7.16, 33.35], [5.31, 4.83, 33.33], [5.39, 11.69, 53.64], [0.53, 9.4, 53.68], [2.15, 11.69, 53.96], [2.08, 9.39, 51.49], [3.66, 11.69, 51.47], [5.3, 9.39, 51.48], [5.34, 11.69, 49.22], [0.43, 9.39, 49.22], [2.06, 11.69, 49.22], [2.07, 0.22, 46.95], [3.7, 11.69, 46.95], [5.33, 9.39, 46.95], [5.34, 11.69, 44.69], [0.43, 0.22, 44.69], [2.06, 11.69, 44.69], [2.07, 9.39, 42.42], [3.7, 11.69, 42.42], [5.33, 0.22, 42.42], [5.34, 11.69, 40.16], [0.43, 9.39, 40.16], [2.06, 11.69, 40.16], [2.07, 9.39, 37.89], [3.7, 11.69, 37.89], [5.33, 9.39, 37.89], [5.38, 11.7, 35.69], [0.42, 9.4, 35.7], [2.03, 11.72, 35.69], [2.19, 9.41, 33.63], [3.7, 11.7, 33.52], [5.41, 9.5, 33.36], [5.39, 2.52, 53.64], [0.53, 0.22, 53.68], [2.15, 2.52, 53.96], [2.08, 0.22, 51.49], [3.66, 2.51, 51.47], [5.3, 0.22, 51.48], [5.34, 2.51, 49.22], [0.43, 0.22, 49.22], [2.06, 2.51, 49.22], [2.07, 4.81, 46.95], [3.7, 2.51, 46.95], [5.33, 0.22, 46.95], [5.34, 2.51, 44.69], [0.43, 4.81, 44.69], [2.06, 2.51, 44.69], [2.07, 0.22, 42.42], [3.7, 2.51, 42.42], [5.33, 4.81, 42.42], [5.34, 2.51, 40.16], [0.43, 0.22, 40.16], [2.06, 2.51, 40.16], [2.07, 0.22, 37.89], [3.7, 2.51, 37.89], [5.33, 0.22, 37.89], [5.31, 2.48, 35.56], [0.45, 0.23, 35.62], [2.07, 2.49, 35.55], [2.16, 0.17, 33.26], [3.77, 2.45, 33.24], [5.43, 0.08, 33.3]], "relaxed_positions_A": [[6.54, 5.43, 6.52], [3.27, 1.46, 6.52], [3.27, 4.83, 6.97], [6.54, 2.06, 6.97], [1.64, 3.45, 8.42], [4.91, 3.45, 8.42], [3.27, 2.05, 9.8], [6.54, 4.84, 9.8], [6.54, 1.34, 10.26], [3.27, 5.55, 10.26], [3.27, 2.1, 13.2], [0.0, 4.78, 13.2], [6.54, 1.39, 13.63], [3.27, 5.5, 13.63], [4.91, 6.88, 15.07], [1.64, 6.88, 15.07], [0.0, 5.5, 16.52], [3.27, 1.39, 16.52], [3.27, 4.78, 16.94], [6.54, 2.1, 16.94], [0.0, 5.54, 19.92], [3.27, 1.34, 19.92], [3.27, 4.83, 20.35], [6.54, 2.06, 20.35], [1.64, 3.44, 21.79], [4.91, 3.44, 21.79], [3.27, 2.06, 23.24], [0.0, 4.83, 23.24], [6.54, 1.34, 23.66], [3.27, 5.54, 23.66], [3.28, 1.94, 26.74], [0.08, 4.66, 26.56], [6.54, 1.43, 27.23], [3.36, 5.24, 27.01], [4.97, 13.72, 28.72], [1.62, 13.72, 28.71], [0.46, 5.13, 31.3], [3.21, 1.26, 30.24], [3.56, 4.77, 30.32], [-0.04, 1.94, 30.75], [6.54, 12.31, 6.52], [3.27, 8.34, 6.52], [3.27, 11.71, 6.97], [6.54, 8.94, 6.97], [1.64, 10.33, 8.42], [4.91, 10.33, 8.42], [3.27, 8.93, 9.8], [6.54, 11.72, 9.8], [6.54, 8.22, 10.26], [3.27, 12.43, 10.26], [3.27, 8.98, 13.2], [0.0, 11.66, 13.2], [6.54, 8.27, 13.63], [3.27, 12.38, 13.63], [4.91, 13.76, 15.07], [1.64, 13.76, 15.07], [0.0, 12.38, 16.52], [3.27, 8.27, 16.52], [3.27, 11.66, 16.94], [6.54, 8.98, 16.94], [0.0, 12.42, 19.92], [3.27, 8.22, 19.92], [3.27, 11.71, 20.35], [6.54, 8.94, 20.35], [1.64, 10.32, 21.79], [4.91, 10.32, 21.79], [3.27, 8.94, 23.24], [0.0, 11.71, 23.24], [6.54, 8.22, 23.66], [3.27, 12.42, 23.66], [3.24, 9.36, 26.48], [0.01, 11.77, 26.69], [0.11, 8.12, 26.96], [3.3, 12.48, 27.06], [4.73, 7.03, 27.99], [1.95, 6.92, 28.14], [0.07, 12.17, 29.89], [3.37, 8.11, 29.72], [3.43, 11.5, 30.4], [0.06, 8.43, 30.42], [5.39, 7.11, 53.7], [0.53, 4.82, 53.74], [2.15, 7.11, 54.02], [2.08, 4.81, 51.56], [3.66, 7.11, 51.53], [5.3, 4.81, 51.55], [5.34, 7.11, 49.28], [0.43, 4.81, 49.28], [2.06, 7.11, 49.28], [2.07, 9.4, 47.02], [3.7, 7.11, 47.02], [5.33, 4.81, 47.02], [5.34, 7.11, 44.75], [0.43, 9.4, 44.75], [2.06, 7.11, 44.75], [2.07, 4.81, 42.49], [3.7, 7.11, 42.49], [5.33, 9.4, 42.49], [5.34, 7.11, 40.22], [0.43, 4.81, 40.22], [2.06, 7.11, 40.22], [2.07, 4.81, 37.96], [3.7, 7.11, 37.96], [5.33, 4.81, 37.96], [5.33, 7.14, 35.67], [0.39, 4.8, 35.68], [2.03, 7.09, 35.7], [2.05, 4.89, 33.48], [3.72, 7.16, 33.46], [5.29, 4.86, 33.37], [5.39, 11.7, 53.7], [0.53, 9.4, 53.74], [2.15, 11.7, 54.02], [2.08, 9.4, 51.56], [3.66, 11.7, 51.53], [5.3, 9.4, 51.55], [5.34, 11.69, 49.28], [0.43, 9.4, 49.28], [2.06, 11.69, 49.28], [2.07, 0.23, 47.02], [3.7, 11.69, 47.02], [5.33, 9.4, 47.02], [5.34, 11.69, 44.75], [0.43, 0.23, 44.75], [2.06, 11.69, 44.75], [2.07, 9.4, 42.49], [3.7, 11.69, 42.49], [5.33, 0.23, 42.49], [5.34, 11.69, 40.22], [0.43, 9.4, 40.22], [2.06, 11.69, 40.22], [2.07, 9.4, 37.96], [3.7, 11.69, 37.96], [5.33, 9.4, 37.96], [5.39, 11.7, 35.74], [0.44, 9.4, 35.77], [2.03, 11.72, 35.76], [2.17, 9.43, 33.66], [3.68, 11.69, 33.57], [5.43, 9.49, 33.43], [5.39, 2.52, 53.7], [0.53, 0.23, 53.74], [2.15, 2.52, 54.02], [2.08, 0.23, 51.56], [3.66, 2.52, 51.53], [5.3, 0.23, 51.55], [5.34, 2.52, 49.28], [0.43, 0.23, 49.28], [2.06, 2.52, 49.28], [2.07, 4.81, 47.02], [3.7, 2.52, 47.02], [5.33, 0.23, 47.02], [5.34, 2.52, 44.75], [0.43, 4.81, 44.75], [2.06, 2.52, 44.75], [2.07, 0.23, 42.49], [3.7, 2.52, 42.49], [5.33, 4.81, 42.49], [5.34, 2.52, 40.22], [0.43, 0.23, 40.22], [2.06, 2.52, 40.22], [2.07, 0.23, 37.96], [3.7, 2.52, 37.96], [5.33, 0.23, 37.96], [5.31, 2.47, 35.61], [0.46, 0.24, 35.71], [2.05, 2.51, 35.61], [2.16, 0.16, 33.36], [3.77, 2.48, 33.33], [5.42, 0.1, 33.4]], "largest_force_eV_per_A": 0.028}, "notes_on_the_results": {"warnings": ["The joined cell has next to no gap in r²SCAN, so the offsets depend on how the states there are filled.", "The joined cell has rearranged, moving an atom of As in Ba₂ZnAs₂ by 1.5 Å, and another search could end elsewhere.", "The crystals have begun to react or mix, and the values include that. These atoms have lost at least half of their shortest bonds to their own crystal, and are bonded to the other: 1 As of Ba₂ZnAs₂ (from Zn to Sn)."]}, "run_times": ["structure search with the learned potential PET-MAD and D3 (170 atoms): 161 s on 16 vCPUs (Intel Xeon).", "r²SCAN+rVV10 potentials and edges of a bulk crystal in our DFT code, 2 runs (3 to 10 atoms): 4 to 11 s each on 16 vCPUs (AMD EPYC).", "HSE06 band edges of a bulk crystal in our DFT code, 2 runs (3 to 10 atoms): 10 to 13 s each on 16 vCPUs (AMD EPYC).", "r²SCAN+rVV10 relaxation of a slab in our DFT code, 3 runs (80 to 170 atoms): 256 to 1,331 s each on 16 vCPUs (Intel Xeon).", "r²SCAN+rVV10 single point of a slab in our DFT code, 3 runs (80 to 170 atoms): 81 to 701 s each on 16 vCPUs (Intel Xeon)."]}